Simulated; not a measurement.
{"material": "Pnma CaSc₂O₄(001) on P4₂/mnm MnF₂(100)", "family": "junctions of semiconductors and insulators", "design": {"substrate": "MnF2", "film": "CaSc2O4", "fit": 1}, "method": "One abrupt interface between two stoichiometric slabs in vacuum, at 0 K, with the film strained to the substrate. Indices are on the axes of each space group's standard setting. Each crystal was relaxed beforehand in r²SCAN+rVV10 in VASP. The learned potential PET-MAD ranked its faces and endings, and with D3 chose the arrangement, and but for magnetic metals and some other magnets set the film's thinning and inner displacements and each slab's far face, which DFT holds as they are. r²SCAN+rVV10 in our DFT code (PAW, 480 eV, dipole correction) relaxed up to 6 Å on each side of the interface, and the same atoms of each slab alone, for up to three pairs of endings. The values are those of the pair with the highest work of separation less the cost of its two cuts, which is the potential's less what the bare slabs gain in DFT. Band edges are those of the unstrained bulk crystals in HSE06, plus any spin–orbit shift from r²SCAN in VASP, lined up by the atoms' potentials in each slab's middle, and followed to the interface along any field there.", "check_against_measurements": {"summary": "The valence offsets were compared with published measurements on 103 pairs, whatever face was measured, and the conduction offsets on 40, many of them derived from measured gaps. They were 0.91 and 0.93 eV off (root mean square). Half of the valence offsets were within 0.38 eV, but 19 missed by over 1 eV, and the worst by 3.9 eV. Sorted afterwards, those with a face that is said to be made neutral by a partly filled plane, or with a warning of a field, did no better than predicting no change, and those with a gap of over 6 eV were about 1.2 eV off. The work and the dipole are unchecked. About a fifth of the library was added after this comparison: most of its magnets, ordered alloys and semimetals, every crystal of over 24 atoms, and those with Pr, Nd or a noble gas.", "properties": {"valence offset": {"bar": "missed, with a mean error in a change of 0.92 eV, against a bar of 0.35 and 1.76 for predicting no change", "least_change_taken_as_resolved": "0.95 eV"}, "conduction offset": {"bar": "missed, with a mean error in a change of 0.70 eV, against a bar of 0.35 and 1.42 for predicting no change", "least_change_taken_as_resolved": "0.95 eV"}}}, "warnings": ["HSE06 can miss a magnet's gap by over 1 eV. It makes those of iron(III)'s and chromium(III)'s oxides too wide, and those of manganese(II)'s compounds too narrow.", "Only those faces of CaSc₂O₄ that have small cells were tried, so it may have one of lower energy.", "Nothing tests how far the two crystals would react in time, or whether this interface could be grown. Other faces, endings or oxygen contents can give very different values."], "substrate": {"formula": "MnF2", "space_group": "P4_2/mnm", "lattice_lengths_A": [4.835, 4.835, 3.29], "face": "(100)", "cells_in_the_ending": 1, "outer_planes_before_relaxing": "F, Mn at 0.9 Å, F at 1.9 Å, F at 2.4 Å", "on_the_relaxed_bare_face": "each element's outermost atom lies at a depth of 0.0 Å for F and 0.9 Å for Mn", "space_group_note": "The group is that without the spins. The cell was relaxed in a magnetic order of lower symmetry.", "hse06_gap_eV": 4.82, "r2scan_rvv10_gap_without_spin_orbit_coupling_eV": 2.88, "spin_orbit_coupling_included": false, "bare_ionisation_energy_eV": 7.56, "bare_electron_affinity_eV": 2.74}, "film": {"formula": "CaSc2O4", "space_group": "Pnma", "lattice_lengths_A": [9.422, 3.139, 11.103], "face": "(001)", "cells_in_the_ending": 1, "outer_planes_before_relaxing": "O, CaO at 0.6 Å, Sc₂ at 1.2 Å, O at 1.6 Å", "on_the_relaxed_bare_face": "each element's outermost atom lies at a depth of 0.0 Å for O, 0.8 Å for Ca and 0.9 Å for Sc", "note": "The lattice lengths are the unstrained crystal's, and the bare levels the strained film's.", "hse06_gap_eV": 5.2, "r2scan_rvv10_gap_without_spin_orbit_coupling_eV": 3.99, "spin_orbit_coupling_included": false, "bare_ionisation_energy_eV": 6.6, "bare_electron_affinity_eV": 1.4}, "fit": "1 cell of CaSc₂O₄(001) on 2 of MnF₂(100), with [010] along [001], in 31.8 Å² and 104 atoms; the film is strained by +4.8% and +2.6% in the plane and −2.1% along its normal", "values": {"valence_offset_eV": -0.16, "conduction_offset_eV": 0.22, "work_of_separation_J_per_m2": 1.02, "shortest_distance_across_A": 2.04, "interface_dipole_eV": -1.13, "alignment": "straddling (type I), with the lower conduction edge in MnF₂ and the higher valence edge in MnF₂"}, "standard_errors": {}, "definitions": {"valence_offset_eV": "The film's valence edge less the substrate's.", "conduction_offset_eV": "The film's conduction edge less the substrate's.", "work_of_separation_J_per_m2": "The energy to part the interface into two relaxed slabs, with the film still strained.", "shortest_distance_across_A": "The shortest distance between an atom of the substrate and one of the film.", "interface_dipole_eV": "How far joining raises the film's levels against the substrate's, from where a common vacuum level puts them."}, "search": ["the learned potential PET-MAD, with D3's dispersion, relaxed 32 placings, and has a work of separation of 1.28 J/m² for this one", "MnF₂ ends, before relaxing and in one cell of its face, in F, Mn at 0.9 Å, F at 1.9 Å, F at 2.4 Å", "CaSc₂O₄ ends, before relaxing and in one cell of its face, in O, CaO at 0.6 Å, Sc₂ at 1.2 Å, O at 1.6 Å", "the potential has no spin, and was given Zn in place of Mn", "in the search, magnetic MnF₂ kept its bulk's structure throughout"], "other_endings": [], "bonding": "shortest distance across 2.04 Å (O–Mn, the film's atom first); contacts within 1.17 times their covalent radii and 0.7 Å of both atoms' shortest: O–Mn 3.1 per nm² at 2.04 Å, Ca–F 3.1 per nm² at 2.34 Å", "magnetism": ["bulk MnF₂ is antiferromagnetic, with 4.6 µB on Mn, which came lowest from 7 collinear starts in VASP's r²SCAN before it was relaxed, by 15 meV for each magnetic atom; longer and non-collinear orders weren't tried, and the real crystal's may differ", "in our DFT code's spheres, which differ from VASP's, its magnetic atoms nearest the interface have 4.1 µB on Mn, against 4.1 µB on Mn at the bare face; inside the slab they have 4.2 µB on Mn", "MnF₂'s cells are counted as magnetic ones, and its slab's moments needn't cancel", "with spins started as in the bulk, the joined cell has 0.0 µB, and its parts 0.0"], "moments_of_the_structures_atoms_bohr_magnetons": [-0.07, -4.18, -0.02, 0.02, 4.2, 0.03, -0.03, -4.2, -0.03, 0.03, 4.2, 0.03, -0.03, -4.2, -0.03, 0.03, 4.19, 0.03, -0.02, -4.18, -0.05, 0.04, 4.07, 0.08, -0.07, -4.18, -0.02, 0.02, 4.2, 0.03, -0.03, -4.2, -0.03, 0.03, 4.2, 0.03, -0.03, -4.2, -0.03, 0.03, 4.2, 0.03, -0.03, -4.14, 0.0, 0.01, 4.12, 0.06, 0.0, -0.0, 0.0, 0.0, 0.0, -0.0, -0.0, -0.0, -0.0, 0.0, 0.0, 0.0, -0.0, -0.0, -0.0, -0.0, 0.0, 0.0, 0.0, -0.0, -0.0, 0.0, -0.0, 0.0, 0.0, -0.0, -0.0, -0.0, -0.0, -0.0, 0.0, 0.0, 0.0, -0.0, -0.0, 0.0, -0.0, 0.0, 0.0, 0.0, 0.0, 0.0, 0.0, 0.0, 0.0, 0.0, 0.0, 0.0, 0.0, 0.0, 0.0, 0.01, 0.0, 0.0, 0.0, 0.04], "structure": {"cell_A": [[3.29, 0.0, 0.0], [0.0, 9.671, 0.0], [0.0, 0.0, 53.76]], "symbols": "F Mn F F Mn F F Mn F F Mn F F Mn F F Mn F F Mn F F Mn F F Mn F F Mn F F Mn F F Mn F F Mn F F Mn F F Mn F F Mn F O O Ca Sc Sc O O O O Sc Sc Ca O O O O Ca Sc Sc O O O O Sc Sc Ca O O O O Ca Sc Sc O O O O Sc Sc Ca O O O O Ca Sc Sc O O O O Sc Sc Ca O O", "substrate_atoms": 48, "positions_from_the_learned_potential_A": [[0.0, 1.47, 6.61], [1.64, 2.42, 7.56], [0.0, 3.37, 8.5], [1.64, 0.95, 9.03], [0.0, 4.84, 9.97], [1.64, 3.89, 10.92], [0.0, 1.47, 11.44], [1.64, 2.42, 12.39], [0.0, 3.37, 13.34], [1.64, 0.95, 13.86], [0.0, 4.84, 14.81], [1.64, 3.89, 15.76], [0.0, 1.47, 16.28], [1.64, 2.42, 17.23], [0.0, 3.37, 18.18], [1.64, 0.95, 18.7], [0.0, 4.84, 19.65], [1.64, 3.89, 20.59], [0.0, 1.47, 21.11], [1.64, 2.42, 22.06], [0.0, 3.37, 23.01], [1.64, 0.95, 23.53], [0.0, 0.0, 24.48], [1.64, 3.89, 25.43], [0.0, 6.31, 6.61], [1.64, 7.25, 7.56], [0.0, 8.2, 8.5], [1.64, 5.78, 9.03], [0.0, 9.67, 9.97], [1.64, 8.72, 10.92], [0.0, 6.31, 11.44], [1.64, 7.25, 12.39], [0.0, 8.2, 13.34], [1.64, 5.78, 13.86], [0.0, 9.67, 14.81], [1.64, 8.72, 15.76], [0.0, 6.31, 16.28], [1.64, 7.25, 17.23], [0.0, 8.2, 18.18], [1.64, 5.78, 18.7], [0.0, 0.0, 19.65], [1.64, 8.72, 20.59], [0.0, 6.31, 21.11], [1.64, 7.25, 22.06], [0.0, 8.2, 23.01], [1.64, 5.78, 23.53], [0.0, 4.84, 24.48], [1.64, 8.72, 25.43], [0.31, 0.9, 47.15], [1.96, 7.65, 46.46], [0.31, 3.04, 46.37], [0.31, 6.5, 46.13], [1.95, 0.13, 46.28], [1.96, 4.86, 46.06], [1.95, 2.02, 45.14], [0.32, 9.3, 44.64], [0.31, 6.31, 44.19], [0.31, 1.45, 43.76], [1.96, 4.87, 43.81], [1.96, 8.07, 43.46], [0.31, 3.62, 43.2], [1.96, 1.03, 42.6], [1.96, 5.79, 41.95], [0.31, 8.38, 41.45], [1.96, 3.15, 41.24], [1.96, 0.03, 40.82], [0.31, 6.29, 40.78], [0.31, 1.46, 40.43], [0.31, 4.38, 39.88], [1.96, 6.71, 39.32], [1.96, 9.63, 38.77], [1.96, 4.8, 38.42], [0.31, 1.4, 38.38], [0.31, 7.94, 37.96], [1.96, 2.72, 37.75], [0.31, 5.3, 37.25], [0.31, 0.47, 36.52], [1.96, 7.55, 36.01], [0.31, 3.11, 35.8], [0.31, 6.23, 35.39], [1.96, 9.63, 35.35], [1.96, 4.8, 35.0], [1.95, 1.88, 34.45], [0.31, 9.22, 33.88], [0.31, 6.29, 33.34], [0.31, 1.46, 32.98], [1.96, 4.86, 32.94], [1.96, 7.99, 32.53], [0.31, 3.54, 32.32], [1.96, 0.96, 31.81], [1.94, 5.85, 31.13], [0.3, 8.42, 30.62], [1.98, 3.28, 30.22], [1.97, 0.03, 30.0], [0.31, 6.31, 29.94], [0.34, 1.48, 29.72], [0.31, 4.53, 29.03], [1.84, 6.83, 28.48], [2.03, 0.08, 27.88], [1.76, 4.89, 27.36], [0.34, 1.64, 27.8], [0.18, 7.86, 27.22], [1.99, 2.79, 27.68], [0.1, 5.71, 26.36]], "relaxed_positions_A": [[0.0, 1.47, 6.61], [1.64, 2.42, 7.56], [0.0, 3.37, 8.5], [1.64, 0.95, 9.03], [0.0, 4.84, 9.97], [1.64, 3.89, 10.92], [0.0, 1.47, 11.44], [1.64, 2.42, 12.39], [0.0, 3.37, 13.34], [1.64, 0.95, 13.86], [0.0, 4.84, 14.81], [1.64, 3.89, 15.76], [0.0, 1.47, 16.28], [1.64, 2.42, 17.23], [0.0, 3.37, 18.18], [1.64, 0.95, 18.7], [0.0, 4.84, 19.65], [1.64, 3.84, 20.49], [-0.04, 1.42, 21.22], [1.65, 2.53, 22.09], [0.03, 3.6, 22.8], [1.28, 1.1, 23.66], [-0.44, 0.01, 24.31], [1.9, 3.66, 25.1], [0.0, 6.31, 6.61], [1.64, 7.25, 7.56], [0.0, 8.2, 8.5], [1.64, 5.78, 9.03], [0.0, 9.67, 9.97], [1.64, 8.72, 10.92], [0.0, 6.31, 11.44], [1.64, 7.25, 12.39], [0.0, 8.2, 13.34], [1.64, 5.78, 13.86], [0.0, 9.67, 14.81], [1.64, 8.72, 15.76], [0.0, 6.31, 16.28], [1.64, 7.25, 17.23], [0.0, 8.2, 18.18], [1.64, 5.78, 18.7], [0.0, 0.0, 19.65], [1.63, 8.68, 20.56], [-0.03, 6.27, 21.14], [1.6, 7.2, 22.05], [-0.07, 8.32, 22.89], [1.8, 6.02, 23.69], [0.24, 4.83, 24.61], [1.11, 8.89, 25.39], [0.57, 0.72, 47.2], [2.21, 7.47, 46.51], [0.57, 2.87, 46.42], [0.57, 6.33, 46.18], [2.21, -0.05, 46.32], [2.21, 4.68, 46.1], [2.21, 1.84, 45.19], [0.57, 9.12, 44.68], [0.57, 6.13, 44.23], [0.57, 1.28, 43.8], [2.21, 4.7, 43.86], [2.22, 7.89, 43.51], [0.57, 3.44, 43.25], [2.22, 0.86, 42.64], [2.22, 5.62, 42.0], [0.57, 8.2, 41.49], [2.22, 2.97, 41.28], [2.22, -0.15, 40.87], [0.57, 6.12, 40.83], [0.57, 1.28, 40.48], [0.57, 4.21, 39.93], [2.21, 6.53, 39.36], [2.22, 9.46, 38.81], [2.22, 4.62, 38.46], [0.57, 1.22, 38.42], [0.57, 7.76, 38.01], [2.22, 2.54, 37.8], [0.57, 5.13, 37.3], [0.57, 0.29, 36.56], [2.22, 7.38, 36.06], [0.57, 2.93, 35.85], [0.57, 6.06, 35.44], [2.21, 9.46, 35.4], [2.22, 4.62, 35.05], [2.21, 1.7, 34.49], [0.57, 9.04, 33.93], [0.57, 6.12, 33.38], [0.57, 1.28, 33.03], [2.22, 4.68, 32.99], [2.21, 7.81, 32.58], [0.57, 3.37, 32.36], [2.22, 0.78, 31.86], [2.2, 5.68, 31.18], [0.58, 8.25, 30.61], [2.22, 3.05, 30.33], [2.24, -0.14, 30.03], [0.56, 6.14, 30.02], [0.6, 1.31, 29.7], [0.56, 4.32, 29.1], [2.17, 6.62, 28.58], [2.3, -0.14, 27.88], [2.11, 4.7, 27.55], [0.6, 1.43, 27.76], [0.56, 7.72, 27.35], [2.25, 2.6, 27.57], [0.44, 5.51, 26.52]], "largest_force_eV_per_A": 0.071}, "notes_on_the_results": {"warnings": ["In the slab of CaSc₂O₄, the elements' potentials have shifted from the bulk's by amounts that differ by 0.36 eV, and their mean places its edges."]}, "run_times": ["structure search with the learned potential PET-MAD and D3 (104 atoms): 247 s on 16 vCPUs (AMD EPYC).", "r²SCAN+rVV10 potentials and edges of a bulk crystal in our DFT code, 2 runs (6 to 28 atoms): 6 to 17 s each on 16 vCPUs (AMD EPYC, Intel Xeon).", "HSE06 band edges of a bulk crystal in our DFT code (6 atoms): 20 s on 16 vCPUs (Intel Xeon).", "HSE06 band edges of a bulk crystal in our DFT code (28 atoms): 17 s on 60 vCPUs (AMD EPYC).", "r²SCAN+rVV10 relaxation of a slab in our DFT code, 4 runs (48 to 104 atoms): 56 to 1,920 s each on 16 vCPUs (AMD EPYC, Intel Xeon).", "r²SCAN+rVV10 single point of a slab in our DFT code, 3 runs (48 to 104 atoms): 29 to 248 s each on 16 vCPUs (Intel Xeon)."]}